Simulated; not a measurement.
{"film": "amorphous In–Ga oxide (In:Ga = 3:1)", "defect": "one added O", "series": "Added O atoms in amorphous In–Ga oxide (In:Ga = 3:1), from site to site", "method": "Plane-wave PAW DFT in our DFT code, at the one k-point (¼, ¼, ¼) and at the film's own fixed lattice. r²SCAN found the structures, with the middle of a smooth cutoff at 330 eV in the searches and then at 540 eV. HSE06, DD-PBE0 and HISS are single points at those structures, at 510 eV. DD-PBE0 has 1/ε∞ = 0.255 of exact exchange, by the film's calculated ε∞, and HISS is a double range-separated hybrid. An even number of electrons was relaxed without spin, and then tested for a lower magnetic state in r²SCAN, but in the hybrids only at a peroxide's saddles with a narrow gap. \"HSE06, relaxed\" is no single point, but has each structure converged again in HSE06. At each charge DFT relaxed starting structures about the site. Where a first round of those gave a form of the wanted sort, with an even number of electrons, a learned potential proposed more. The lowest form of that sort was taken, which needn't be the lowest in the cell. Where hops were searched, it then settled, step by step, into any lower minimum that it reaches with its charge kept, either over less than 0.2 eV or, if that minimum is no hop away, by a way no higher than its lowest hop. The film wasn't annealed about it. At −2 the added O is an oxide ion like the rest, and is taken to be the one that is left over when all O are matched to the perfect film's sites by the least movement. At 0 two O are bonded, as a peroxide. The first starts lay within about 3.5 Å of the chosen O, and were followed wherever they relaxed to. The charge −1, which has one hole within 4.2 Å of the added O, was searched from their forms. A single hole counts as trapped if two atoms have at least 0.45 of its spin in r²SCAN, by Hirshfeld's moments. r²SCAN tends to spread a hole, and to distort the film too little about it. It may find none where a hybrid would, and the hybrids' single points may bind one too weakly. That, or a missed form, would make the correlation energy U too low. So a hole was also relaxed in HSE06 directly, with the metals pushed back from one O near the defect, and the spin set there. It began from r²SCAN's lowest minimum, or from the form with no hole, and r²SCAN's starts may include its result. In \"HSE06, relaxed\", levels and comparisons between sites take the lower of the two forms, unless that hole went over 4.2 Å away. Where it's over 0.1 eV the lower, those comparisons leave out the other methods' values that involve this charge, as a film's means always do. They leave out those values in every method where HSE06's hole didn't stay at the defect, and r²SCAN's lies over 0.2 eV above one that spread or went elsewhere. A hop moves the defect by over 1.5 Å, or changes which anions are bonded to each other. It keeps its charge all the way, and in r²SCAN has a barrier back of at least 0.15 eV. Ways on which the charge leaves for a band weren't aimed at, and don't count. An oxide ion often moves by pushing on the next, so any O within 3 Å of it may make that move. But where the spare's own place moves no more than 1.5 Å, it's called a rearrangement, and isn't ranked among the ion's hops. A peroxide's paths were searched without spin, so a lower one on which its two holes part would be missed. A hop's barrier is r²SCAN's highest saddle over the start, with no zero-point energy or correction for images. Where it has several, those within 0.1 eV of that one were tested too, and some lower ones, as where its prefactor is large. So was every saddle at which a peroxide's bond is over 1.6 Å long, or shared with a third O, as the hybrids raise those. Its rate adds the waiting time over any of them that lengthens the wait by a quarter or more in some method. An untested one may still be the slowest. A rate is along that one way, and counts no time in any minimum but the start. A hop's end may fall further. A single hop may be undone, so these aren't the activation energies of diffusion. Climbing-image nudged elastic bands (NEBs) ran towards the likeliest neighbouring minima. A saddle was sought at each hump, and any that converged was relaxed down both sides, until saddles, or NEBs with no hump, joined the two ends, or a few rounds had run. The lowest hops found are given, with each sort of end in turn. Rates are from harmonic transition-state theory with quantum modes and no thermal expansion, times Skodje and Truhlar's tunnelling factor for a parabolic barrier. A prefactor is one saddle's rate divided by exp(−barrier/kT), so it includes the zero-point energy, which the barrier leaves out. Every method's rate has r²SCAN's prefactor, in which any other mode within 15 cm⁻¹ of zero counts as 15. The modes are the whole cell's, at the lower cutoff. Structures and charges are r²SCAN's. A way that was still unjoined after a few rounds of NEBs was dropped, unless those put it under every joined hop, in which case more were run. In, Ga and Zn count as bonded to O, F or N within 2.65, 2.35 and 2.5 Å, and to Cl within 0.35 more. Two anions are bonded within 2.1 Å, or 2.3 with Cl. A metal's count of O leaves out an added O₂. Its bond to O is broken or made if it passes that length by 0.15 Å on both sides.", "film's_making": "The film is modelled by 8 cubic, periodic and stoichiometric cells of 180 atoms, with no surface and no hydrogen of their own. A learned potential cooled each from a melt, at 10 K/ps from 1,900 to 700 K, at no pressure. r²SCAN relaxed the cells to zero pressure, though a cube keeps a shear stress of about 1 GPa, and aged them: it put a vacancy (neutral, and +2) or a proton at each O, or a hydride beside each metal atom, relaxed, undid that and relaxed again, and kept any form that was over 0.04 eV lower with no O–O or metal–metal bond. A wider search can still find lower ones. A sputtered or ALD film isn't made so, and its structure may differ.", "known_errors": "At 14 sites of seven such defects in two compositions, r²SCAN's search was repeated with about twice the starts and paths. Two, of F and Cl in an O's place, found lower starts and hadn't ended. Of the others' 14 lowest barriers, eight stayed within 0.05 eV, and six fell, by 3 to 23%, so a lower hop is often missed. Converged again in cells four times as large, in r²SCAN at the lower cutoff, 13 barriers moved by 0.06 eV (root mean square; 4% of their mean), and one of them by about 20%. Another, which moves 26 atoms, didn't converge there. At the same structures, 94 r²SCAN barriers, none of them O₂'s, differed in VASP by 0.05 eV (root mean square; 4% of their mean), and the oxide ion's by 9%. Against the RPA at the same structures, 131 barriers of F, Cl, N₂ and the oxide ion differed by 8% in r²SCAN, 4% in HSE06, 5% in DD-PBE0 and 14% in HISS (root mean squares, over their mean of 1.3 eV). But 31 of a peroxide were on average 5% under the RPA's in r²SCAN, and 28% over it in HSE06, 33% in DD-PBE0 and 55% in HISS. These defects' prefactors weren't tested, and nor was the harmonic approximation.", "lab_check": "We know of no measured barrier or rate that is surely this defect's, so these values are unchecked.", "cell": {"atoms": "In54 Ga18 O108", "side_Å": 13.21, "film's_density_g/cm³": 6.51}, "site": "cell 5, site 78, an O that was chosen at random, apart from its cell's others", "charges": [{"charge": "−2", "start": {"it_is": "an oxide ion", "its_anions": [{"atom": "O", "its_metals_(and_how_many_O_each_has)": "In at 2.10 Å (5 O), In at 2.17 Å (6 O), In at 2.21 Å (7 O), In at 2.31 Å (5 O)", "Bader_charge_e": -1.3}]}, "other_charges'_lowest_forms,_with_electrons_at_the_conduction_edge": {"0": {"away_Å": 2.4, "over_this_start,_with_that_move_but_no_barrier_eV": {"r²SCAN": 0.84, "HSE06": 1.02, "DD-PBE0": 1.67, "HISS": 1.85, "HSE06, relaxed": 1.08}}, "−1": {"away_Å": 0.0, "over_this_start,_with_that_move_but_no_barrier_eV": {"r²SCAN": 0.78, "HSE06": 1.0, "DD-PBE0": 1.32, "HISS": 1.36, "HSE06, relaxed": 1.03}}}, "search": "22 relaxations at neighbouring places, 22 NEBs and 23 saddles, some of which may be the same", "hops": [{"hop": "the spare oxide ion moves on", "the_spare's_place_moves,_whichever_O_takes_it,_by_Å": 2.97, "saddles_on_the_way": 1, "film's_change": {"furthest_move": "O by 2.48 Å", "move_over_0.5_Å": "2 O", "bonds_broken": "2 In–O", "bonds_made": "4 In–O"}, "saddle": {"its_unstable_mode_moves_most": "O", "moving_O's_metals": "In at 1.99 Å (5 O), In at 2.04 Å (5 O), In at 2.36 Å (6 O), In at 2.53 Å (6 O)", "atoms_within_3.5_Å_of_the_moving_O_xyz": "O 0.00 0.00 0.00; In -1.17 1.21 -1.07; In 0.29 -0.12 2.02; In 0.25 -2.18 -0.86; O 1.43 -1.72 0.83; In 2.19 0.34 -1.23; O 1.02 -0.98 -2.40; O 0.71 1.90 -1.91; O -1.89 -0.22 -2.44; O -2.26 2.07 0.50; O 2.24 0.38 2.59; O -0.53 1.65 3.00", "imaginary_wavenumber_cm⁻¹": 72}, "end": {"it_is": "an oxide ion", "its_anions": [{"atom": "O", "its_metals_(and_how_many_O_each_has)": "In at 2.06 Å (5 O), In at 2.08 Å (5 O), In at 2.19 Å (6 O)", "Bader_charge_e": -1.29}]}, "end_over_the_start_eV": {"r²SCAN": 0.23, "HSE06": 0.2, "DD-PBE0": 0.2, "HISS": 0.13, "HSE06, relaxed": 0.2}, "barrier_eV": {"r²SCAN": 0.56, "HSE06": 0.54, "DD-PBE0": 0.54, "HISS": 0.51, "HSE06, relaxed": 0.54}, "barrier's_range_across_methods": {"eV": 0.05, "percent_of_their_mean": 10}, "zero-point_change_eV": -0.01, "rates": {"100 °C": {"prefactor_THz": 7.9, "log10_of_the_rate_per_second": {"r²SCAN": 5.4, "HSE06": 5.6, "DD-PBE0": 5.6, "HISS": 6.1, "HSE06, relaxed": 5.6}, "range_in_decades": 0.7}, "250 °C": {"prefactor_THz": 8.3, "log10_of_the_rate_per_second": {"r²SCAN": 7.5, "HSE06": 7.7, "DD-PBE0": 7.7, "HISS": 8.0, "HSE06, relaxed": 7.7}, "range_in_decades": 0.5}, "400 °C": {"prefactor_THz": 8.4, "log10_of_the_rate_per_second": {"r²SCAN": 8.7, "HSE06": 8.9, "DD-PBE0": 8.9, "HISS": 9.1, "HSE06, relaxed": 8.9}, "range_in_decades": 0.4}}}, {"hop": "the spare oxide ion moves on", "the_spare's_place_moves,_whichever_O_takes_it,_by_Å": 8.78, "saddles_on_the_way": 1, "film's_change": {"furthest_move": "O by 2.10 Å", "move_over_0.5_Å": "10 O and 1 Ga", "bonds_broken": "11 In–O and 1 Ga–O", "bonds_made": "7 In–O and 2 Ga–O"}, "saddle": {"its_unstable_mode_moves_most": "O", "moving_O's_metals": "In at 2.10 Å (6 O), In at 2.13 Å (6 O), In at 2.29 Å (5 O)", "atoms_within_3.5_Å_of_the_moving_O_xyz": "O 0.00 0.00 0.00; In 0.55 0.46 1.97; In -1.68 0.16 -1.30; In 0.85 -1.86 -1.04; O -0.03 -0.79 -2.56; O 0.51 -2.66 0.75; O 2.54 0.69 1.06; O -0.53 2.53 1.20; In -1.55 -2.07 1.25; In 0.69 2.73 -0.59; O -2.11 -1.90 -0.71; O -0.59 1.88 -2.30; O -2.59 -0.30 1.60; O 2.06 1.66 -1.97; Ga 0.65 0.83 -3.29", "imaginary_wavenumber_cm⁻¹": 92}, "end": {"it_is": "an oxide ion", "its_anions": [{"atom": "O", "its_metals_(and_how_many_O_each_has)": "Ga at 1.85 Å (4 O), Ga at 2.06 Å (6 O), In at 2.07 Å (5 O)", "Bader_charge_e": -1.31}]}, "end_over_the_start_eV": {"r²SCAN": 0.2, "HSE06": 0.12, "DD-PBE0": 0.12, "HISS": 0.08, "HSE06, relaxed": 0.12}, "barrier_eV": {"r²SCAN": 1.01, "HSE06": 1.09, "DD-PBE0": 1.09, "HISS": 1.25, "HSE06, relaxed": 1.08}, "barrier's_range_across_methods": {"eV": 0.24, "percent_of_their_mean": 22}, "zero-point_change_eV": -0.07, "rates": {"100 °C": {"prefactor_THz": 680.0, "log10_of_the_rate_per_second": {"r²SCAN": 1.2, "HSE06": 0.2, "DD-PBE0": 0.0, "HISS": -2.1, "HSE06, relaxed": 0.2}, "range_in_decades": 3.3}, "250 °C": {"prefactor_THz": 540.0, "log10_of_the_rate_per_second": {"r²SCAN": 5.0, "HSE06": 4.3, "DD-PBE0": 4.2, "HISS": 2.7, "HSE06, relaxed": 4.3}, "range_in_decades": 2.3}, "400 °C": {"prefactor_THz": 490.0, "log10_of_the_rate_per_second": {"r²SCAN": 7.1, "HSE06": 6.6, "DD-PBE0": 6.5, "HISS": 5.3, "HSE06, relaxed": 6.6}, "range_in_decades": 1.8}}}], "barriers_of_the_other_hops_that_were_found,_in_r²SCAN_at_the_lower_cutoff_eV": [1.02, 1.45, 1.47]}, {"charge": "0", "start": {"it_is": "a peroxide ion", "bonds": ["O–O at 1.479 Å"], "its_anions": [{"atom": "O", "its_metals_(and_how_many_O_each_has)": "In at 2.12 Å (6 O), In at 2.13 Å (7 O), In at 2.63 Å (7 O)", "Bader_charge_e": -0.75}, {"atom": "O", "its_metals_(and_how_many_O_each_has)": "In at 2.16 Å (6 O), In at 2.41 Å (7 O), In at 2.54 Å (7 O)", "Bader_charge_e": -0.69}]}, "other_charges'_lowest_forms,_with_electrons_at_the_conduction_edge": {"−1": {"away_Å": 2.3, "over_this_start,_with_that_move_but_no_barrier_eV": {"r²SCAN": -0.07, "HSE06": -0.02, "DD-PBE0": -0.36, "HISS": -0.49, "HSE06, relaxed": -0.06}}, "−2": {"away_Å": 2.4, "over_this_start,_with_that_move_but_no_barrier_eV": {"r²SCAN": -0.84, "HSE06": -1.02, "DD-PBE0": -1.67, "HISS": -1.85, "HSE06, relaxed": -1.08}}}, "search": "36 relaxations at neighbouring places, 20 NEBs and 21 saddles, some of which may be the same", "hops": [{"hop": "the O–O bond passes to another pair of O", "saddles_on_the_way": 1, "film's_change": {"furthest_move": "O by 2.05 Å", "move_over_0.5_Å": "3 O", "bonds_broken": "3 In–O", "bonds_made": "2 In–O and 1 Ga–O"}, "saddle": {"its_unstable_mode_moves_most": "O", "bonds": ["O–O at 1.928 Å", "O–O at 1.942 Å"], "its_anions": [{"atom": "O", "its_metals_(and_how_many_O_each_has)": "Ga at 1.84 Å (5 O), In at 2.15 Å (6 O), In at 2.56 Å (7 O)", "Bader_charge_e": -1.01}, {"atom": "O", "its_metals_(and_how_many_O_each_has)": "In at 2.14 Å (5 O), In at 2.15 Å (7 O), In at 2.23 Å (6 O)", "Bader_charge_e": -1.04}, {"atom": "O", "its_metals_(and_how_many_O_each_has)": "In at 2.08 Å (7 O), Ga at 2.24 Å (5 O), In at 2.41 Å (7 O)", "Bader_charge_e": -0.69}], "moving_O's_metals": "In at 2.08 Å (7 O), Ga at 2.24 Å (5 O), In at 2.41 Å (7 O)", "atoms_within_3.5_Å_of_the_moving_O_xyz": "O 0.00 0.00 0.00; O -0.71 -0.63 -1.68; O 0.72 0.51 1.73; In 1.21 1.03 -1.34; Ga -1.90 -1.14 -0.36; In -1.11 1.59 1.44; O 0.07 2.69 0.03; In 0.34 -1.54 2.20; O -2.65 0.30 0.57; O -1.43 -2.08 1.18; O 1.27 -2.47 0.54; O 2.92 -0.26 -0.72; O -0.26 2.06 -2.64", "imaginary_wavenumber_cm⁻¹": 305}, "end": {"it_is": "a peroxide ion", "bonds": ["O–O at 1.509 Å"], "its_anions": [{"atom": "O", "its_metals_(and_how_many_O_each_has)": "Ga at 1.90 Å (5 O), In at 2.20 Å (6 O)", "Bader_charge_e": -0.71}, {"atom": "O", "its_metals_(and_how_many_O_each_has)": "In at 2.06 Å (6 O), Ga at 2.10 Å (5 O)", "Bader_charge_e": -0.71}]}, "end_over_the_start_eV": {"r²SCAN": 0.66, "HSE06": 0.65, "DD-PBE0": 0.66, "HISS": 0.73, "HSE06, relaxed": 0.66}, "barrier_eV": {"r²SCAN": 1.33, "HSE06": 1.7, "DD-PBE0": 1.73, "HISS": 2.06, "HSE06, relaxed": 1.71}, "barrier's_range_across_methods": {"eV": 0.73, "percent_of_their_mean": 43}, "zero-point_change_eV": -0.06, "rates": {"100 °C": {"prefactor_THz": 49.0, "log10_of_the_rate_per_second": {"r²SCAN": -4.3, "HSE06": -9.3, "DD-PBE0": -9.7, "HISS": -14.1, "HSE06, relaxed": -9.4}, "range_in_decades": 9.9}, "250 °C": {"prefactor_THz": 38.0, "log10_of_the_rate_per_second": {"r²SCAN": 0.8, "HSE06": -2.8, "DD-PBE0": -3.1, "HISS": -6.3, "HSE06, relaxed": -2.9}, "range_in_decades": 7.0}, "400 °C": {"prefactor_THz": 34.0, "log10_of_the_rate_per_second": {"r²SCAN": 3.6, "HSE06": 0.8, "DD-PBE0": 0.6, "HISS": -1.9, "HSE06, relaxed": 0.7}, "range_in_decades": 5.5}}}], "barriers_of_the_other_hops_that_were_found,_in_r²SCAN_at_the_lower_cutoff_eV": [1.37, 1.53, 1.68, 2.11], "notes": ["In r²SCAN, HSE06, DD-PBE0, HISS and relaxed HSE06, another charge's lowest form lies under the top of every hop that was found, so it may sooner change its charge in a film that has free electrons. Doing so in place may take more."]}], "note_on_the_runs": "A run of rough relaxations has up to four, with the time of all and the steps of the longest.", "run_times": ["rough r²SCAN relaxations of a search, in our DFT code, 15 runs (181 atoms): 485 to 1,201 s each on 4 vCPUs (AMD EPYC, Intel Xeon).", "rough r²SCAN bands, with their saddles and descents, in our DFT code, 42 runs (181 atoms): 284 to 5,891 s each on 4 vCPUs (AMD EPYC, AMD EPYC 9755, Intel Xeon).", "r²SCAN saddle search and single point, in our DFT code, 3 runs (181 atoms): 255 to 312 s each on 8 vCPUs (AMD EPYC).", "single points in HSE06, DD-PBE0, HISS, with the search for lower states, in our DFT code, 6 runs (181 atoms): 41 to 62 s each on one H100.", "HSE06 saddle search and single point, in our DFT code, 3 runs (181 atoms): 30 to 36 s each on one H100.", "r²SCAN relaxation and single point, in our DFT code, 3 runs (181 atoms): 210 to 347 s each on 8 vCPUs (AMD EPYC, AMD EPYC 9755).", "HSE06 relaxation and single point, in our DFT code, 3 runs (181 atoms): 23 to 28 s each on one H100.", "the whole cell's rough r²SCAN force constants, by finite differences, in our DFT code, 5 runs (181 atoms): 182 to 226 s each on one H100."]}